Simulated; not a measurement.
{"reaction": "SiBr4 + SiH3N(CH3)2 → SiBr3N(CH3)2 + SiH3Br", "what": "Exchange of ligands in the gas: Br on Si changes places with N(CH3)2 on the Si of SiH3N(CH3)2.", "about": "One reaction of two uncharged molecules in the gas. The first is a precursor for atomic layer or chemical vapour deposition, a fragment of one or the product of its earlier exchanges, and the other a co-reactant, etchant, by-product or radical that it may meet. Such reactions run where doses overlap, and are only analogues of those on a surface. The reaction was listed by rule, so the same pair may react faster in another way, and its molecules may never have been made. Each is taken as a monomer, though some, such as BH3 and many of Al's, dimerise. Formulas show which atoms are joined, and no multiple bonds.", "method": {"program": "PySCF 2.15.1, in Gaussian basis sets with density fitting. Elements beyond Kr have scalar-relativistic core potentials, and lighter ones no relativity.", "search": "The learned potential OrbMol-v2 searched each molecule's shapes, conformers and spins. It sought the path from random guesses with the bonds half made, and by drawing the free molecules together, and followed each saddle down on both sides. Isomers of one complex are taken to interconvert freely.", "structures": "The lowest few forms of each molecule and the lowest path's saddles were relaxed in ωB97X-D3(BJ), in def2-TZVP with def2-SVP on C and H. So were that path's intermediates, and the reactants' complex and the deepest one where the potential binds them by over 34 kJ/mol, in one whole spin. That functional also gave the harmonic vibrations (by finite differences), the dipoles, the Mayer bond orders and the Hirshfeld charges, whose free atoms are spherical, spin-restricted Hartree–Fock ones.", "energies": "Single points on those structures in def2-TZVPD, with no counterpoise correction. ωB97M-V is the main method, and each molecule has the spin that is lowest in it. Open shells are unrestricted, and so is a singlet saddle, pair's complex or molecule with a partly filled d shell, where ωB97X-D3(BJ) finds that lower. Those states were tested for stability only in that functional, from which the others start. The d⁰ molecules of Cr, Ru and Os were tested too, unless a doubt says otherwise, but are taken as open shells only where all four functionals prefer that by 8 kJ/mol or more, since exact exchange favours it. Other singlet molecules are restricted and untested. r²SCAN has no exact exchange, and usually puts barriers too low. Spin–orbit coupling is left out, but for the levels of free O, OH and halogen atoms, which are from separate first-order PBE0 runs in our DFT code.", "CCSD(T)": "On restricted Hartree–Fock orbitals with a frozen core, in def2-TZVPP, plus MP2's change on going to def2-QZVPP. It isn't extrapolated to a complete basis. Transition metals' outer s and p shells, and the d shells of Ga to Br and In to I, are correlated in these valence bases with no counterpoise correction, which overbinds their saddles and complexes (by up to 26 kJ/mol, or 39%, in a few tests in MP2).", "thermal_terms": "Ideal gases at 1 bar, of rigid rotors with unscaled harmonic vibrations, each in one conformer. The entropy of modes under about 100 cm⁻¹ is damped by Grimme's formula. All the methods share these terms.", "rates": "Transition-state theory from the free reactants over each saddle, with Eckart's tunnelling. That is in series with their meeting, as hard spheres 5 Å across, and with the products' parting, by detailed balance with such a meeting (or for a single product, with its falling apart at kT/h). They're forward rates, in the limit of high pressure, with any complex in a steady state. An error of 10 kJ/mol changes one eightfold at 300 °C. The shared entropies' error can be tenfold too, and isn't in the spread."}, "known_errors": ["Against measurements on small molecules, ωB97M-V missed three of our five marks. Its reaction enthalpies are off by 7 kJ/mol on average (8%) in 27 cases with no transition metal, which passed, and by 20 (24%) in 14 with one, which missed. Its 16 rates of abstraction are off threefold on average, which passed. Its 12 other rates are off twentyfold, and their changes between like cases by 106%, which missed. The worst are its only two of transition metals: Ti(NMe2)4 with NH3 is ten million times too slow, for no known reason, and Fe(CO)4 with H2, which changes spin, 20,000 times too fast. Its 20 activation energies are off by 7 kJ/mol (42%), which missed. In that order CCSD(T), which lacks that Ti case, is off by 6%, 16%, elevenfold, eightfold and 21%. Four more cases have no calculated rate. Nearly all the rates are of silanes and germanes, and none is of Mo, W, Ru, Rh or Ir, nor of an exchange between centres, a silylation, an addition to an oxo or a transfer of O.", "In 47 random cases with a rate, most of them small, a separate search from other random starts gave one over ten times higher in 1 (2%), by 300,000 times, and over ten times lower in 2.", "DFT refines only the potential's lowest saddle for a stage, unless that fails. "], "molecules": {"SiBr4": {"spin": "singlet", "reacting_bonds": ["Si–Br 2.18 Å, order 1.26"], "charges_e": ["Si +0.25"], "dipole_D": 0.01, "symmetry_number": 12}, "SiH3N(CH3)2": {"spin": "singlet", "reacting_bonds": ["Si–N 1.72 Å, order 1.11"], "charges_e": ["Si +0.34"], "dipole_D": 1.06, "symmetry_number": 1}, "SiBr3N(CH3)2": {"spin": "singlet", "reacting_bonds": ["Si–N 1.69 Å, order 1.29"], "charges_e": ["Si +0.32"], "dipole_D": 2.57, "symmetry_number": 1}, "SiH3Br": {"spin": "singlet", "reacting_bonds": ["Si–Br 2.21 Å, order 1.13"], "charges_e": ["Si +0.31"], "dipole_D": 1.37, "symmetry_number": 3}}, "reaction_enthalpy_at_298_K_kJ_mol": {"ωB97M-V": -35.8, "PW6B95-D3(BJ)": -33.6, "PBE0-D3(BJ)": -34.8, "r²SCAN-D4": -34.2, "CCSD(T)": -38.0, "range": "4.4 kJ/mol, 12% of their mean size", "signs": "agree"}, "of_which_zero_point_kJ_mol": 1.3, "reaction_entropy_at_298_K_J_mol_K": 5.0, "ωB97M-V_reaction_free_energy_at_1_bar_kJ_mol": {"100 °C": -37.5, "200 °C": -37.7, "300 °C": -37.9, "400 °C": -38.0}, "paths": [{"whole_spin": "singlet", "tries": 128, "path": "The lowest found. A lower one may exist.", "stages": [{"saddle_between": "the reactants' complex and the products' complex, by descents in DFT", "imaginary_mode_cm-1": "210i", "enthalpy_over_the_free_reactants_at_298_K_kJ_mol": {"ωB97M-V": 70.6, "PW6B95-D3(BJ)": 65.1, "PBE0-D3(BJ)": 65.0, "r²SCAN-D4": 76.7, "range": "11.7 kJ/mol, 17% of their mean size", "signs": "agree"}, "of_which_zero_point_kJ_mol": 10.3, "entropy_at_298_K_J_mol_K": -199.0, "parting": ["Si–Br 2.57 Å, order 0.57", "Si–N 1.99 Å, order 0.67"], "forming": ["Si–N 1.85 Å, order 0.88", "Si–Br 2.50 Å, order 0.63"], "charge_on_the_first_reactants_atoms_e": -0.14, "structure_Å": "Br 0.00 0.00 0.00; Si 2.14 -0.82 -1.17; Br 1.37 -2.87 -1.01; Br 4.08 -1.33 -2.26; Br 3.20 0.20 0.49; C 1.56 -0.50 -3.89; H 1.41 -1.58 -3.83; H 0.84 -0.06 -4.60; H 2.58 -0.29 -4.23; N 1.32 0.12 -2.55; C 1.85 1.51 -2.54; H 2.95 1.50 -2.66; H 1.40 2.07 -3.38; H 1.60 2.00 -1.59; Si -0.66 0.24 -2.40; H -1.79 0.99 -1.80; H -0.60 0.97 -3.71; H -1.01 -1.17 -2.66"}]}], "rates": {"°C": [100, 200, 300, 400], "log10_rate_constant_cm3_per_molecule_and_s": {"ωB97M-V": [-26.7, -24.5, -23.0, -21.9], "PW6B95-D3(BJ)": [-25.9, -23.8, -22.4, -21.4], "PBE0-D3(BJ)": [-25.9, -23.8, -22.4, -21.4], "r²SCAN-D4": [-27.6, -25.1, -23.5, -22.3], "range": [1.7, 1.3, 1.1, 0.9]}, "ωB97M-V_log10_chance_per_collision": [-17.2, -15.0, -13.5, -12.4], "ωB97M-V_limited_at_300_°C_by": "a saddle", "ωB97M-V_tunnelling_factor_at_the_highest_saddle": [1.0, 1.0, 1.0, 1.0]}, "doubts": ["Some of these results are doubtful; see the notes after them."], "notes_on_the_results": {"doubts": ["On the potential the singlet saddle's descent towards the reactants stops in a strained form, about 48 kJ/mol over them. The way between the two wasn't sought, so the barrier may be higher."]}, "run_times": ["search over shapes, conformers and spins, with the learned potential OrbMol-v2, 4 runs (5 to 13 atoms): 15 to 21 s each on 4 vCPUs (AMD EPYC).", "ωB97X-D3(BJ) relaxations and vibrations, and single points in four functionals, in PySCF, 2 runs (5 to 13 atoms): 312 to 724 s each on 8 vCPUs (AMD EPYC).", "ωB97X-D3(BJ) relaxations and vibrations, and single points in four functionals, in PySCF, 2 runs (5 to 13 atoms): 60 to 245 s each on 4 vCPUs (AMD EPYC).", "search for a reaction's path, with the learned potential OrbMol-v2, 2 runs (18 atoms): 454 to 800 s each on 16 vCPUs (AMD EPYC).", "ωB97X-D3(BJ) saddle search and vibrations, and single points in four functionals, in PySCF (18 atoms): 6,006 s on 16 vCPUs (AMD EPYC).", "CCSD(T) in a triple-zeta basis, and MP2 in that and a quadruple-zeta one, in PySCF (5 atoms): 351 s on 16 vCPUs (AMD EPYC).", "CCSD(T) in a triple-zeta basis, and MP2 in that and a quadruple-zeta one, in PySCF (13 atoms): 349 s on 8 vCPUs (AMD EPYC).", "CCSD(T) in a triple-zeta basis, and MP2 in that and a quadruple-zeta one, in PySCF (13 atoms): 2,379 s on 32 vCPUs (Intel Xeon).", "CCSD(T) in a triple-zeta basis, and MP2 in that and a quadruple-zeta one, in PySCF (5 atoms): 31 s on 4 vCPUs (AMD EPYC)."]}